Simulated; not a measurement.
{"material": "Cc Ga₂Se₃(010) on Fm-3m CeO₂(110)", "family": "junctions of semiconductors and insulators", "design": {"substrate": "CeO2", "film": "Ga2Se3", "fit": 1}, "method": "One abrupt interface between two stoichiometric slabs in vacuum, at 0 K, with the film strained to the substrate. Indices are on the axes of each space group's standard setting. Each crystal was relaxed beforehand in r²SCAN+rVV10 in VASP. The learned potential PET-MAD ranked its faces and endings, and with D3 chose the arrangement, and but for magnetic metals and some other magnets set the film's thinning and inner displacements and each slab's far face, which DFT holds as they are. r²SCAN+rVV10 in our DFT code (PAW, 480 eV, dipole correction) relaxed up to 6 Å on each side of the interface, and the same atoms of each slab alone, for up to three pairs of endings. The values are those of the pair with the highest work of separation less the cost of its two cuts, which is the potential's less what the bare slabs gain in DFT. Band edges are those of the unstrained bulk crystals in HSE06, plus any spin–orbit shift from r²SCAN in VASP, lined up by the atoms' potentials in each slab's middle, and followed to the interface along any field there.", "check_against_measurements": {"summary": "The valence offsets were compared with published measurements on 103 pairs, whatever face was measured, and the conduction offsets on 40, many of them derived from measured gaps. They were 0.91 and 0.93 eV off (root mean square). Half of the valence offsets were within 0.38 eV, but 19 missed by over 1 eV, and the worst by 3.9 eV. Sorted afterwards, those with a face that is said to be made neutral by a partly filled plane, or with a warning of a field, did no better than predicting no change, and those with a gap of over 6 eV were about 1.2 eV off. The work and the dipole are unchecked. About a fifth of the library was added after this comparison: most of its magnets, ordered alloys and semimetals, every crystal of over 24 atoms, and those with Pr, Nd or a noble gas.", "properties": {"valence offset": {"bar": "missed, with a mean error in a change of 0.92 eV, against a bar of 0.35 and 1.76 for predicting no change", "least_change_taken_as_resolved": "0.95 eV"}, "conduction offset": {"bar": "missed, with a mean error in a change of 0.70 eV, against a bar of 0.35 and 1.42 for predicting no change", "least_change_taken_as_resolved": "0.95 eV"}}}, "known_limit": "Our DFT code often warns that a k-mesh, which is shifted off Γ, lacks the crystal's symmetry. For 107 bulk crystals with that warning, the HSE06 gaps were within 0.1 eV of VASP's. Its effect on the slabs is untested.", "warnings": ["Nothing tests how far the two crystals would react in time, or whether this interface could be grown. Other faces, endings or oxygen contents can give very different values."], "substrate": {"formula": "CeO2", "space_group": "Fm-3m", "lattice_lengths_A": [5.422, 5.422, 5.422], "face": "(110)", "cells_in_the_ending": 1, "outer_planes_before_relaxing": "CeO₂, CeO₂ at 1.9 Å", "on_the_relaxed_bare_face": "each element's outermost atom lies at a depth of 0.0 Å for O and 0.1 Å for Ce", "hse06_gap_eV": 3.48, "r2scan_rvv10_gap_without_spin_orbit_coupling_eV": 2.23, "spin_orbit_coupling_included": true, "bare_ionisation_energy_eV": 6.13, "bare_electron_affinity_eV": 2.65}, "film": {"formula": "Ga2Se3", "space_group": "Cc", "lattice_lengths_A": [6.68, 11.665, 6.658], "face": "(010)", "cells_in_the_ending": 1, "outer_planes_before_relaxing": "GaSe₂, Ga₂Se₂ at 2.0 Å", "on_the_relaxed_bare_face": "each element's outermost atom lies at a depth of 0.0 Å for Se and 0.6 Å for Ga", "note": "The lattice lengths are the unstrained crystal's, and the bare levels the strained film's.", "hse06_gap_eV": 2.06, "r2scan_rvv10_gap_without_spin_orbit_coupling_eV": 1.6, "spin_orbit_coupling_included": true, "bare_ionisation_energy_eV": 5.79, "bare_electron_affinity_eV": 3.73}, "fit": "1 cell of Ga₂Se₃(010) on 2 of CeO₂(110), with [100] along [1-1-2], in 41.6 Å² and 100 atoms; the film is strained by +0.1% and −1.4% in the plane and +0.4% along its normal", "values": {"valence_offset_eV": 2.46, "conduction_offset_eV": 1.04, "work_of_separation_J_per_m2": 1.27, "shortest_distance_across_A": 1.87, "interface_dipole_eV": 2.12, "alignment": "staggered (type II), with the lower conduction edge in CeO₂ and the higher valence edge in Ga₂Se₃"}, "standard_errors": {}, "definitions": {"valence_offset_eV": "The film's valence edge less the substrate's.", "conduction_offset_eV": "The film's conduction edge less the substrate's.", "work_of_separation_J_per_m2": "The energy to part the interface into two relaxed slabs, with the film still strained.", "shortest_distance_across_A": "The shortest distance between an atom of the substrate and one of the film.", "interface_dipole_eV": "How far joining raises the film's levels against the substrate's, from where a common vacuum level puts them."}, "search": ["the learned potential PET-MAD, with D3's dispersion, relaxed 32 placings, and has a work of separation of 1.38 J/m² for this one", "CeO₂ ends, before relaxing and in one cell of its face, in CeO₂, CeO₂ at 1.9 Å", "Ga₂Se₃ ends, before relaxing and in one cell of its face, in GaSe₂, Ga₂Se₂ at 2.0 Å"], "other_endings": [], "bonding": "shortest distance across 1.87 Å (Ga–O, the film's atom first); contacts within 1.17 times their covalent radii and 0.7 Å of both atoms' shortest: Ga–O 4.8 per nm² at 1.87–1.94 Å, Se–Ce 4.8 per nm² at 3.18–3.21 Å", "structure": {"cell_A": [[3.834, 5.422, 0.0], [-3.834, 5.422, 0.0], [0.0, 0.0, 56.0]], "symbols": "Ce O O Ce O O Ce O O Ce O O Ce O O Ce O O Ce O O Ce O O Ce O O Ce O O Ce O O Ce O O Ce O O Ce O O Ce O O Ce O O Ce O O Ce O O Ce O O Ce O O Se Se Ga Se Ga Ga Se Ga Se Se Se Se Ga Se Ga Ga Se Ga Se Se Se Se Ga Se Ga Ga Se Ga Se Se Se Se Ga Se Ga Ga Se Ga Se Se", "substrate_atoms": 60, "positions_from_the_learned_potential_A": [[-1.92, 8.13, 7.64], [-0.01, 3.99, 7.52], [0.0, 6.84, 7.52], [0.0, 10.84, 9.28], [-1.91, 6.78, 9.39], [1.92, 4.06, 9.39], [-1.92, 8.13, 11.35], [-0.0, 4.06, 11.31], [0.0, 1.35, 11.31], [-0.0, 5.42, 13.21], [-1.92, 6.78, 13.21], [1.92, 4.07, 13.21], [-1.92, 8.13, 15.13], [-0.0, 9.49, 15.13], [0.0, 1.36, 15.13], [0.0, 0.0, 17.05], [-1.92, 6.78, 17.05], [1.92, 4.07, 17.05], [1.92, 2.71, 18.97], [0.0, 4.07, 18.97], [-0.0, 6.78, 18.97], [3.83, 5.42, 20.85], [-1.92, 6.77, 20.92], [1.92, 4.07, 20.91], [1.92, 2.72, 22.87], [-0.07, 4.08, 22.79], [-0.08, 1.35, 22.83], [-3.83, 5.43, 24.63], [-1.92, 6.68, 24.61], [1.91, 4.28, 24.45], [1.92, 8.13, 7.64], [-0.01, 9.41, 7.52], [0.0, 1.42, 7.52], [0.0, 5.42, 9.28], [1.92, 6.78, 9.39], [-1.92, 4.06, 9.39], [-1.92, 2.71, 11.35], [-0.0, 9.48, 11.31], [0.0, 6.78, 11.31], [3.83, 5.42, 13.21], [1.92, 6.78, 13.21], [-1.92, 4.07, 13.21], [1.92, 8.13, 15.13], [-0.0, 4.07, 15.13], [-0.0, 6.78, 15.13], [0.0, 5.42, 17.05], [1.92, 6.78, 17.05], [-1.92, 4.07, 17.05], [1.92, 8.13, 18.97], [-0.0, 9.49, 18.97], [-0.0, 1.36, 18.97], [0.0, 5.42, 20.85], [1.92, 6.78, 20.86], [-1.92, 4.06, 20.85], [-1.91, 2.73, 22.77], [0.08, 9.5, 22.79], [0.08, 6.77, 22.84], [0.0, 5.44, 24.63], [1.93, 6.83, 24.95], [-1.9, 4.08, 24.75], [1.81, 5.86, 48.48], [-1.8, 5.78, 48.32], [-0.04, 10.3, 47.87], [-0.03, 3.17, 46.5], [-1.94, 7.13, 46.38], [1.89, 7.04, 46.41], [-0.01, 8.58, 46.19], [0.13, 4.53, 44.46], [2.05, 5.84, 44.39], [-2.02, 5.73, 44.37], [-0.1, 3.03, 42.53], [0.15, 8.53, 42.5], [-1.8, 7.25, 42.46], [1.91, 5.9, 40.64], [-0.02, 9.81, 40.55], [-0.02, 4.39, 40.5], [-1.93, 5.9, 40.41], [2.04, 7.25, 38.59], [0.15, 3.11, 38.55], [-0.1, 8.45, 38.52], [1.82, 5.74, 36.67], [-1.77, 5.82, 36.65], [0.12, 9.96, 36.61], [-0.01, 3.19, 34.79], [-1.94, 7.1, 34.7], [1.9, 7.11, 34.64], [-0.01, 8.61, 34.56], [0.12, 4.54, 32.73], [2.07, 5.82, 32.7], [-2.02, 5.73, 32.67], [-0.12, 3.03, 30.84], [0.13, 8.53, 30.89], [-1.81, 7.27, 30.75], [1.94, 6.01, 28.76], [-0.12, 9.86, 28.96], [0.1, 4.55, 28.91], [-1.94, 5.88, 28.74], [-1.92, 2.8, 26.19], [0.25, 3.16, 26.98], [-0.26, 8.58, 26.93]], "relaxed_positions_A": [[-1.92, 8.13, 7.64], [-0.01, 3.99, 7.52], [0.0, 6.84, 7.52], [0.0, 10.84, 9.28], [-1.91, 6.78, 9.39], [1.92, 4.06, 9.39], [-1.92, 8.13, 11.35], [-0.0, 4.06, 11.31], [0.0, 1.35, 11.31], [0.0, 5.42, 13.21], [-1.92, 6.78, 13.21], [1.92, 4.07, 13.21], [-1.92, 8.13, 15.13], [0.0, 9.49, 15.13], [0.0, 1.36, 15.13], [0.0, 0.0, 17.05], [-1.92, 6.78, 17.05], [1.92, 4.07, 17.05], [1.92, 2.71, 18.97], [0.0, 4.07, 18.97], [0.0, 6.78, 18.97], [3.83, 5.42, 20.87], [-1.92, 6.77, 20.92], [1.92, 4.07, 20.91], [1.92, 2.71, 22.86], [-0.07, 4.07, 22.79], [-0.07, 1.34, 22.83], [-3.83, 5.42, 24.65], [-1.92, 6.67, 24.6], [1.91, 4.29, 24.44], [1.92, 8.13, 7.64], [-0.01, 9.41, 7.52], [0.0, 1.42, 7.52], [0.0, 5.42, 9.28], [1.92, 6.78, 9.39], [-1.92, 4.06, 9.39], [-1.92, 2.71, 11.35], [-0.0, 9.48, 11.31], [0.0, 6.78, 11.31], [3.83, 5.42, 13.21], [1.92, 6.78, 13.21], [-1.92, 4.07, 13.21], [1.92, 8.13, 15.13], [0.0, 4.07, 15.13], [0.0, 6.78, 15.13], [0.0, 5.42, 17.05], [1.92, 6.78, 17.05], [-1.92, 4.07, 17.05], [1.92, 8.13, 18.97], [0.0, 9.49, 18.97], [0.0, 1.36, 18.97], [0.0, 5.42, 20.87], [1.92, 6.78, 20.87], [-1.92, 4.06, 20.86], [-1.91, 2.72, 22.78], [0.07, 9.49, 22.8], [0.08, 6.77, 22.84], [-0.0, 5.43, 24.65], [1.93, 6.82, 24.95], [-1.91, 4.07, 24.74], [1.8, 5.88, 48.52], [-1.81, 5.8, 48.36], [-0.05, 10.32, 47.9], [-0.03, 3.19, 46.53], [-1.95, 7.15, 46.42], [1.88, 7.05, 46.44], [-0.02, 8.6, 46.22], [0.12, 4.54, 44.49], [2.04, 5.86, 44.42], [-2.02, 5.75, 44.4], [-0.11, 3.04, 42.56], [0.14, 8.54, 42.54], [-1.81, 7.27, 42.5], [1.9, 5.92, 40.67], [-0.03, 9.83, 40.59], [-0.03, 4.41, 40.53], [-1.94, 5.92, 40.45], [2.03, 7.27, 38.62], [0.14, 3.12, 38.58], [-0.11, 8.46, 38.56], [1.81, 5.75, 36.71], [-1.78, 5.83, 36.68], [0.11, 9.98, 36.64], [-0.02, 3.21, 34.82], [-1.95, 7.12, 34.73], [1.89, 7.12, 34.68], [-0.02, 8.63, 34.59], [0.11, 4.56, 32.77], [2.06, 5.84, 32.73], [-2.02, 5.75, 32.7], [-0.12, 3.05, 30.85], [0.13, 8.54, 30.9], [-1.81, 7.28, 30.8], [1.94, 6.03, 28.79], [-0.12, 9.88, 28.99], [0.09, 4.57, 28.95], [-1.95, 5.9, 28.77], [-1.92, 2.8, 26.2], [0.25, 3.21, 26.96], [-0.25, 8.63, 26.91]], "largest_force_eV_per_A": 0.015}, "run_times": ["structure search with the learned potential PET-MAD and D3 (100 atoms): 183 s on 16 vCPUs (AMD EPYC).", "r²SCAN+rVV10 potentials and edges of a bulk crystal in our DFT code (3 atoms): 14 s on 16 vCPUs (AMD EPYC).", "HSE06 band edges of a bulk crystal in our DFT code (3 atoms): 74 s on 16 vCPUs (AMD EPYC).", "r²SCAN+rVV10 potentials and edges of a bulk crystal in our DFT code (10 atoms): 39 s on 16 vCPUs (AMD EPYC).", "HSE06 band edges of a bulk crystal in our DFT code (10 atoms): 19 s on 16 vCPUs (AMD EPYC).", "r²SCAN+rVV10 relaxation of a slab in our DFT code, 2 runs (60 to 100 atoms): 467 to 9,553 s each on 16 vCPUs (AMD EPYC).", "r²SCAN+rVV10 single point of a slab in our DFT code, 2 runs (60 to 100 atoms): 177 to 4,131 s each on 16 vCPUs (AMD EPYC, Intel Xeon).", "r²SCAN+rVV10 relaxation of a slab in our DFT code (40 atoms): 80 s on 16 vCPUs (Intel Xeon).", "r²SCAN+rVV10 single point of a slab in our DFT code (40 atoms): 37 s on 16 vCPUs (AMD EPYC)."]}